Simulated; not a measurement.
{"formula": "AlSiPo", "space_group": "R-3m", "property": "band gap", "method": {"name": "HSE06, without phonons or spin–orbit coupling, but for the values that name the coupling", "program": "dft", "known_error": "We have no test against measurement on compounds of Po or At, and in our tests on 56 of Tl, Pb or Bi, HSE06 without spin–orbit coupling missed the measured gap by 0.5 eV on average, and was usually too wide."}, "notes": ["HSE06's band edges were sought on its k-mesh, at points where the ground state's bands lie at or near their edges, and where its own levels pointed to a narrower gap. So a place that symmetry doesn't fix is usually taken from those bands, and is only rough.", "The change that spin–orbit coupling makes to the gap is from HSE06 made self-consistent with it.", "In our tests on 16 gaps under 4 eV, HSE06 with the coupling was 0.2 eV narrower than measured on average, and it can be 1 eV narrower in an ionic crystal.", "Coordinates of k are in the reciprocal axes of the conventional cell.", "The remaining notes are on the crystal's structure and ground state.", "Nearly all the compounds of Po from which the hull is built are copies of like elements' compounds, so a missing competing phase is likelier than usual.", "The ground state's two gaps alone don't show whether spin–orbit coupling has inverted the bands."], "structure": {"cell": {"a": 4.064, "c": 35.884}, "sites": [["Al", "6c", 0, 0, 0.2443], ["Si", "6c", 0, 0, 0.1766], ["Po", "6c", 0, 0, 0.3835]], "relaxed_in": "r²SCAN+rVV10", "starting_structure": "a guess, made by putting other elements into another crystal's structure, with its cell estimated from like compounds, by learned potentials and a fit to DFT's volumes"}, "values": {"band_gap_eV": 1.33, "gap_type": "indirect", "valence_top_at": "zone-boundary point k = (0, 0, 1.5)", "conduction_bottom_at": "near k = (0, 0.49, 1.33)", "least_direct_gap_eV": 1.39, "least_direct_gap_at": "zone-boundary point k = (0, 0, 1.5)", "band_gap_with_spin_orbit_eV": 1.0, "least_direct_gap_with_spin_orbit_eV": 1.06}, "ground_state": {"method": "r²SCAN+rVV10", "program": "dft", "energy_above_hull_meV_per_atom": 34, "band_gap_eV": 1.0, "band_gap_with_spin_orbit_eV": 0.72, "magnetic_order": "none"}, "run_times": {"this_property": ["HSE06 single point with band energies (6 atoms, 100 k-points, bands at 3 k-points): 16 s on 16 vCPUs (Intel Xeon).", "HSE06+SOC single point with band energies (6 atoms, 100 k-points, bands at 3 k-points): 5.0 min on 16 vCPUs (Intel Xeon).", "Together these used 84 vCPU-minutes."]}}